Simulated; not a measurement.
{"formula": "Cm2TeS2", "space_group": "P-3m1", "property": "effective masses", "method": {"name": "r²SCAN+rVV10 without spin–orbit coupling or phonons, as the bare bands' conductivity masses, averaged over each edge's carriers at 300 K", "program": "The DFT code and BoltzTraP2 26.3.1", "known_error": "We have no test on magnets or on f bands, whose masses depend strongly on the functional."}, "notes": ["A carrier's mass is the harmonic mean over directions.", "The distance to the next band is the least at one k-point, among the states within 0.1 eV of the edge.", "The masses are averaged over magnetic domains.", "The moments are held in their order, which a real crystal may have lost at 300 K. Another order, even of nearly the same energy, can halve or double a heavy mass.", "In reality an actinide's 5f bands are much changed by spin–orbit coupling and by correlation, which are left out, so the figures for any edge that is made of them are only a rough guide.", "The remaining notes are on the crystal's structure and ground state.", "Rough estimates, from structures that learned potentials relaxed, put some other structures of this formula higher, and DFT didn't calculate them.", "Nearly all the compounds of Cm from which the hull is built are copies of like elements' compounds, so a missing competing phase is likelier than usual.", "The gap in r²SCAN+rVV10 is typically 20 to 30% too narrow, by our tests.", "With spin–orbit coupling a gap in r²SCAN+rVV10 is usually too narrow, so it needn't be nearer the real one than the gap without.", "r²SCAN+rVV10 can choose the wrong magnetic order, or give one to a crystal that really has none."], "values": {"electron_mass_mₑ": 1.5, "electron_masses_by_direction_mₑ": {"in the ab plane": 1.6, "along c": 1.3}, "electron_density_of_states_mass_mₑ": 2.2, "effective_density_of_conduction_states_at_300_K_per_cm3": 8.4e+19, "distance_to_the_next_conduction_band_of_its_spin_eV": 0.0, "hole_mass_mₑ": 0.64, "hole_masses_by_direction_mₑ": {"in the ab plane": 0.77, "along c": 0.47}, "hole_density_of_states_mass_mₑ": 0.6, "effective_density_of_valence_states_at_300_K_per_cm3": 1.2e+19, "distance_to_the_next_valence_band_of_its_spin_eV": 0.2}, "structure": {"cell": {"a": 4.557, "c": 7.66}, "sites": [["Cm", "2d", "1/3", "2/3", 0.2664], ["Te", "1a", 0, 0, 0], ["S", "2d", "1/3", "2/3", 0.6346]], "relaxed_in": "r²SCAN+rVV10", "starting_structure": "a guess, made by putting other elements into another crystal's structure, with its cell estimated from like compounds, by learned potentials and a fit to DFT's volumes"}, "ground_state": {"method": "r²SCAN+rVV10", "program": "dft", "energy_above_hull_meV_per_atom": 0, "magnetic_order": "antiferromagnetic"}, "notes_on_the_results": {"notes": ["The magnetic cell is twice as large as the crystal's primitive cell. That folds the bands, so the next band can be the same one, brought from another wavevector."]}, "run_times": {"this_property": ["r²SCAN+rVV10 single point with band energies, 6 runs (10 atoms, 160 k-points, spin-polarised): from 34 s (bands at 60 k-points) to 2.0 min (bands at 320 k-points) on 16 vCPUs (Intel Xeon), summing to 9.2 min.", "BoltzTraP2, band interpolation and Boltzmann transport (10 atoms, 16 bands, 818 irreducible k-points): 34 s on 4 vCPUs (AMD EPYC).", "Together these used 2.5 vCPU-hours."]}}